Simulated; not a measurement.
{"material": "P4/nmm LaOBr(001) on P4₂/nmc ZrO₂(001)", "family": "junctions of semiconductors and insulators", "design": {"substrate": "ZrO2 P4_2/nmc", "film": "LaOBr", "fit": 1}, "method": "One abrupt interface between two stoichiometric slabs in vacuum, at 0 K, with the film strained to the substrate. Indices are on the axes of each space group's standard setting. Each crystal was relaxed beforehand in r²SCAN+rVV10 in VASP. The learned potential PET-MAD ranked its faces and endings, and with D3 chose the arrangement, and but for magnetic metals and some other magnets set the film's thinning and inner displacements and each slab's far face, which DFT holds as they are. r²SCAN+rVV10 in our DFT code (PAW, 480 eV, dipole correction) relaxed up to 6 Å on each side of the interface, and the same atoms of each slab alone, for up to three pairs of endings. The values are those of the pair with the highest work of separation less the cost of its two cuts, which is the potential's less what the bare slabs gain in DFT. Band edges are those of the unstrained bulk crystals in HSE06, plus any spin–orbit shift from r²SCAN in VASP, lined up by the atoms' potentials in each slab's middle, and followed to the interface along any field there.", "check_against_measurements": {"summary": "The valence offsets were compared with published measurements on 103 pairs, whatever face was measured, and the conduction offsets on 40, many of them derived from measured gaps. They were 0.91 and 0.93 eV off (root mean square). Half of the valence offsets were within 0.38 eV, but 19 missed by over 1 eV, and the worst by 3.9 eV. Sorted afterwards, those with a face that is said to be made neutral by a partly filled plane, or with a warning of a field, did no better than predicting no change, and those with a gap of over 6 eV were about 1.2 eV off. The work and the dipole are unchecked. About a fifth of the library was added after this comparison: most of its magnets, ordered alloys and semimetals, every crystal of over 24 atoms, and those with Pr, Nd or a noble gas.", "properties": {"valence offset": {"bar": "missed, with a mean error in a change of 0.92 eV, against a bar of 0.35 and 1.76 for predicting no change", "least_change_taken_as_resolved": "0.95 eV"}, "conduction offset": {"bar": "missed, with a mean error in a change of 0.70 eV, against a bar of 0.35 and 1.42 for predicting no change", "least_change_taken_as_resolved": "0.95 eV"}}}, "warnings": ["Nothing tests how far the two crystals would react in time, or whether this interface could be grown. Other faces, endings or oxygen contents can give very different values."], "substrate": {"formula": "ZrO2", "space_group": "P4_2/nmc", "lattice_lengths_A": [3.596, 3.596, 5.201], "face": "(001)", "cells_in_the_ending": 1, "outer_planes_before_relaxing": "O, Zr at 1.0 Å, O at 2.1 Å, O at 2.6 Å", "on_the_relaxed_bare_face": "each element's outermost atom lies at a depth of 0.0 Å for O and 0.9 Å for Zr", "hse06_gap_eV": 5.69, "r2scan_rvv10_gap_without_spin_orbit_coupling_eV": 4.58, "spin_orbit_coupling_included": true, "bare_ionisation_energy_eV": 8.9, "bare_electron_affinity_eV": 3.21}, "film": {"formula": "LaOBr", "space_group": "P4/nmm", "lattice_lengths_A": [4.143, 4.143, 7.401], "face": "(001)", "cells_in_the_ending": 1, "outer_planes_before_relaxing": "Br, La at 1.5 Å, O₂ at 2.7 Å", "on_the_relaxed_bare_face": "each element's outermost atom lies at a depth of 0.0 Å for Br, 1.6 Å for La and 2.9 Å for O", "note": "The lattice lengths are the unstrained crystal's, and the bare levels the strained film's.", "hse06_gap_eV": 5.02, "r2scan_rvv10_gap_without_spin_orbit_coupling_eV": 4.18, "spin_orbit_coupling_included": true, "bare_ionisation_energy_eV": 7.58, "bare_electron_affinity_eV": 2.56}, "fit": "4 cells of LaOBr(001) on 5 of ZrO₂(001), with [010] along [120], in 64.7 Å² and 177 atoms; the film is strained by −3.0% and −3.0% in the plane and +5.0% along its normal", "values": {"valence_offset_eV": 1.11, "conduction_offset_eV": 0.44, "work_of_separation_J_per_m2": 0.21, "shortest_distance_across_A": 2.98, "interface_dipole_eV": -0.21, "alignment": "staggered (type II), with the lower conduction edge in ZrO₂ and the higher valence edge in LaOBr"}, "standard_errors": {}, "definitions": {"valence_offset_eV": "The film's valence edge less the substrate's.", "conduction_offset_eV": "The film's conduction edge less the substrate's.", "work_of_separation_J_per_m2": "The energy to part the interface into two relaxed slabs, with the film still strained.", "shortest_distance_across_A": "The shortest distance between an atom of the substrate and one of the film.", "interface_dipole_eV": "How far joining raises the film's levels against the substrate's, from where a common vacuum level puts them."}, "search": ["the learned potential PET-MAD, with D3's dispersion, relaxed 32 placings, and has a work of separation of 0.27 J/m² for this one", "ZrO₂ ends, before relaxing and in one cell of its face, in O, Zr at 1.0 Å, O at 2.1 Å, O at 2.6 Å", "LaOBr ends, before relaxing and in one cell of its face, in Br, La at 1.5 Å, O₂ at 2.7 Å"], "other_endings": [], "bonding": "shortest distance across 2.98 Å (Br–O, the film's atom first); contacts within 1.17 times their covalent radii and 0.7 Å of both atoms' shortest: none", "structure": {"cell_A": [[3.596, 7.192, 0.0], [-7.192, 3.596, 0.0], [0.0, 0.0, 56.0]], "symbols": "O Zr O O Zr O O Zr O O Zr O O Zr O O Zr O O Zr O O Zr O O Zr O O Zr O O Zr O O Zr O O Zr O O Zr O O Zr O O Zr O O Zr O O Zr O O Zr O O Zr O O Zr O O Zr O O Zr O O Zr O O Zr O O Zr O O Zr O O Zr O O Zr O O Zr O O Zr O O Zr O O Zr O O Zr O O Zr O Br La O O La Br Br La O O La Br Br La O O La Br Br La O O La Br Br La O O La Br Br La O O La Br Br La O O La Br Br La O O La Br Br La O O La Br Br La O O La Br Br La O O La Br Br La O O La Br", "substrate_atoms": 105, "positions_from_the_learned_potential_A": [[-1.82, 3.6, 7.23], [-1.81, 5.4, 8.17], [-3.61, 5.4, 9.11], [-1.81, 3.6, 9.84], [-3.61, 3.6, 10.81], [-3.6, 5.4, 11.82], [-1.8, 3.6, 12.42], [-1.8, 5.39, 13.43], [-3.6, 5.39, 14.47], [-1.8, 3.6, 14.99], [-3.6, 3.6, 16.03], [-3.6, 5.39, 17.07], [-1.8, 3.6, 17.59], [-1.8, 5.39, 18.63], [-3.59, 5.41, 19.66], [-1.8, 3.62, 20.26], [-3.6, 3.63, 21.24], [-3.75, 5.41, 22.24], [-1.93, 3.64, 22.98], [-1.81, 5.41, 23.94], [-3.66, 5.38, 24.87], [-1.82, 7.2, 7.23], [-1.81, 9.0, 8.17], [-3.61, 9.0, 9.11], [-1.81, 7.2, 9.84], [-3.61, 7.19, 10.81], [-3.6, 8.99, 11.82], [-1.8, 7.19, 12.42], [-1.8, 8.99, 13.43], [-3.6, 8.99, 14.47], [-1.8, 7.19, 14.99], [-3.6, 7.19, 16.03], [-3.6, 8.99, 17.07], [-1.8, 7.19, 17.59], [-1.8, 8.99, 18.63], [-3.6, 9.02, 19.65], [-1.81, 7.21, 20.26], [-3.59, 7.2, 21.25], [-3.69, 9.0, 22.23], [-1.92, 7.18, 22.97], [-1.85, 9.01, 23.84], [-3.62, 8.97, 24.86], [-5.41, 3.6, 7.23], [-5.41, 5.4, 8.17], [-0.02, 1.81, 9.11], [-5.41, 3.6, 9.84], [3.58, 7.19, 10.81], [-0.01, 1.8, 11.82], [-5.4, 3.6, 12.42], [-5.39, 5.39, 13.43], [0.0, 1.8, 14.47], [-5.39, 3.6, 14.99], [0.0, 0.0, 16.03], [0.0, 1.8, 17.07], [-5.39, 3.6, 17.59], [-5.39, 5.39, 18.63], [0.0, 1.81, 19.66], [-5.4, 3.62, 20.26], [-0.0, 0.03, 21.25], [-0.16, 1.83, 22.23], [-5.55, 3.65, 22.98], [-5.43, 5.43, 23.93], [-0.09, 1.87, 24.88], [1.78, 3.6, 7.23], [1.78, 5.4, 8.17], [-0.02, 5.4, 9.11], [1.78, 3.6, 9.84], [-0.02, 3.6, 10.81], [-0.01, 5.4, 11.82], [1.8, 3.6, 12.42], [1.8, 5.39, 13.43], [0.0, 5.39, 14.47], [-5.39, 7.19, 14.99], [0.0, 3.6, 16.03], [0.0, 5.39, 17.07], [-5.39, 7.19, 17.59], [1.8, 5.39, 18.63], [0.0, 5.42, 19.66], [1.79, 3.62, 20.26], [0.0, 3.62, 21.25], [-0.12, 5.41, 22.24], [1.68, 3.61, 22.98], [1.79, 5.41, 23.9], [0.0, 5.46, 24.86], [1.78, 7.2, 7.23], [-1.81, 1.8, 8.17], [-3.61, 1.81, 9.11], [1.78, 7.2, 9.84], [-0.02, 7.19, 10.81], [-0.01, 8.99, 11.82], [1.8, 7.19, 12.42], [-1.8, 1.8, 13.43], [-3.6, 1.8, 14.47], [1.8, 7.19, 14.99], [0.0, 7.19, 16.03], [-3.6, 1.8, 17.07], [1.8, 7.19, 17.59], [-1.8, 1.8, 18.63], [-3.59, 1.82, 19.64], [1.79, 7.21, 20.25], [-0.0, 7.2, 21.24], [-0.15, 9.01, 22.19], [1.7, 7.2, 22.96], [-1.83, 1.82, 23.87], [-0.08, 9.02, 24.76], [1.14, 6.25, 48.77], [-3.36, 1.75, 47.14], [-0.65, 7.15, 45.89], [-1.56, 0.86, 45.89], [1.14, 6.25, 44.64], [-3.36, 1.75, 43.09], [1.14, 6.25, 40.91], [-3.36, 1.75, 39.36], [-0.66, 7.15, 38.12], [-1.56, 0.85, 38.11], [1.14, 6.25, 36.87], [-3.36, 1.75, 35.32], [1.14, 6.25, 33.14], [-3.36, 1.75, 31.56], [-0.67, 7.14, 30.33], [-1.54, 0.85, 30.34], [1.14, 6.24, 29.08], [-3.32, 1.74, 27.63], [-0.66, 2.65, 48.77], [-1.56, 5.35, 47.14], [-2.45, 3.55, 45.89], [0.24, 4.45, 45.89], [-0.66, 2.65, 44.64], [-1.56, 5.35, 43.09], [-0.66, 2.65, 40.91], [-1.56, 5.35, 39.36], [-2.46, 3.55, 38.12], [0.24, 4.45, 38.11], [-0.66, 2.65, 36.87], [-1.56, 5.35, 35.32], [-0.66, 2.65, 33.14], [-1.56, 5.35, 31.57], [-2.45, 3.56, 30.34], [0.24, 4.45, 30.32], [-0.65, 2.64, 29.07], [-1.62, 5.35, 27.5], [-2.46, 8.05, 48.77], [-6.95, 3.55, 47.14], [-4.25, 8.95, 45.89], [-5.15, 2.65, 45.89], [-2.46, 8.05, 44.64], [-6.95, 3.55, 43.09], [-2.46, 8.04, 40.91], [-6.95, 3.55, 39.36], [-4.26, 8.94, 38.12], [-5.16, 2.65, 38.11], [-2.46, 8.04, 36.87], [-6.95, 3.55, 35.32], [-2.46, 8.04, 33.14], [-6.95, 3.55, 31.58], [-4.26, 8.94, 30.33], [-5.16, 2.65, 30.34], [-2.47, 8.05, 29.08], [-6.92, 3.55, 27.5], [-4.25, 4.45, 48.77], [-5.15, 7.15, 47.14], [-6.05, 5.35, 45.89], [-3.35, 6.25, 45.89], [-4.25, 4.45, 44.64], [-5.15, 7.14, 43.09], [-4.25, 4.45, 40.91], [-5.16, 7.15, 39.36], [-6.05, 5.35, 38.12], [-3.36, 6.25, 38.11], [-4.26, 4.45, 36.87], [-5.15, 7.14, 35.32], [-4.25, 4.45, 33.14], [-5.16, 7.15, 31.58], [-6.05, 5.36, 30.33], [-3.37, 6.26, 30.32], [-4.26, 4.46, 29.08], [-5.2, 7.17, 27.38]], "relaxed_positions_A": [[-1.82, 3.6, 7.23], [-1.81, 5.4, 8.17], [-3.61, 5.4, 9.11], [-1.81, 3.6, 9.84], [-3.61, 3.6, 10.81], [-3.6, 5.4, 11.82], [-1.8, 3.6, 12.42], [-1.8, 5.39, 13.43], [-3.6, 5.39, 14.47], [-1.8, 3.6, 14.99], [-3.6, 3.6, 16.03], [-3.6, 5.39, 17.07], [-1.8, 3.6, 17.59], [-1.8, 5.39, 18.63], [-3.6, 5.4, 19.65], [-1.8, 3.61, 20.24], [-3.6, 3.62, 21.24], [-3.64, 5.41, 22.23], [-1.84, 3.63, 22.95], [-1.84, 5.41, 23.92], [-3.65, 5.37, 24.84], [-1.82, 7.2, 7.23], [-1.81, 9.0, 8.17], [-3.61, 9.0, 9.11], [-1.81, 7.2, 9.84], [-3.61, 7.19, 10.81], [-3.6, 8.99, 11.82], [-1.8, 7.19, 12.42], [-1.8, 8.99, 13.43], [-3.6, 8.99, 14.47], [-1.8, 7.19, 14.99], [-3.6, 7.19, 16.03], [-3.6, 8.99, 17.07], [-1.8, 7.19, 17.59], [-1.8, 8.99, 18.63], [-3.6, 9.0, 19.65], [-1.8, 7.2, 20.24], [-3.6, 7.19, 21.25], [-3.61, 9.0, 22.22], [-1.84, 7.18, 22.95], [-1.85, 9.0, 23.85], [-3.62, 8.97, 24.83], [-5.41, 3.6, 7.23], [-5.41, 5.4, 8.17], [-0.02, 1.81, 9.11], [-5.41, 3.6, 9.84], [3.58, 7.19, 10.81], [-0.01, 1.8, 11.82], [-5.4, 3.6, 12.42], [-5.39, 5.39, 13.43], [0.0, 1.8, 14.47], [-5.39, 3.6, 14.99], [0.0, 0.0, 16.03], [0.0, 1.8, 17.07], [-5.39, 3.6, 17.59], [-5.39, 5.39, 18.63], [0.0, 1.8, 19.65], [-5.4, 3.61, 20.24], [-0.0, 0.02, 21.25], [-0.06, 1.82, 22.22], [-5.46, 3.63, 22.95], [-5.45, 5.41, 23.91], [-0.07, 1.85, 24.84], [1.78, 3.6, 7.23], [1.78, 5.4, 8.17], [-0.02, 5.4, 9.11], [1.78, 3.6, 9.84], [-0.02, 3.6, 10.81], [-0.01, 5.4, 11.82], [1.8, 3.6, 12.42], [1.8, 5.39, 13.43], [0.0, 5.39, 14.47], [-5.39, 7.19, 14.99], [0.0, 3.6, 16.03], [0.0, 5.39, 17.07], [-5.39, 7.19, 17.59], [1.8, 5.39, 18.63], [-0.0, 5.4, 19.65], [1.79, 3.6, 20.24], [-0.0, 3.62, 21.25], [-0.01, 5.4, 22.22], [1.76, 3.6, 22.96], [1.77, 5.4, 23.88], [-0.01, 5.44, 24.82], [1.78, 7.2, 7.23], [-1.81, 1.8, 8.17], [-3.61, 1.81, 9.11], [1.78, 7.2, 9.84], [-0.02, 7.19, 10.81], [-0.01, 8.99, 11.82], [1.8, 7.19, 12.42], [-1.8, 1.8, 13.43], [-3.6, 1.8, 14.47], [1.8, 7.19, 14.99], [0.0, 7.19, 16.03], [-3.6, 1.8, 17.07], [1.8, 7.19, 17.59], [-1.8, 1.8, 18.63], [-3.6, 1.8, 19.64], [1.79, 7.2, 20.24], [0.0, 7.2, 21.24], [-0.04, 9.01, 22.2], [1.77, 7.2, 22.94], [-1.84, 1.82, 23.86], [-0.06, 9.01, 24.76], [1.14, 6.25, 48.92], [-3.35, 1.75, 47.28], [-0.65, 7.15, 46.03], [-1.55, 0.85, 46.03], [1.14, 6.25, 44.78], [-3.35, 1.75, 43.23], [1.14, 6.24, 41.06], [-3.36, 1.75, 39.5], [-0.66, 7.14, 38.26], [-1.56, 0.85, 38.26], [1.14, 6.24, 37.01], [-3.35, 1.75, 35.46], [1.14, 6.24, 33.29], [-3.35, 1.75, 31.72], [-0.66, 7.14, 30.48], [-1.55, 0.84, 30.49], [1.14, 6.24, 29.24], [-3.32, 1.73, 27.72], [-0.66, 2.65, 48.92], [-1.56, 5.35, 47.28], [-2.45, 3.55, 46.03], [0.24, 4.45, 46.03], [-0.66, 2.65, 44.78], [-1.56, 5.34, 43.23], [-0.66, 2.65, 41.06], [-1.56, 5.35, 39.5], [-2.46, 3.55, 38.26], [0.24, 4.45, 38.26], [-0.66, 2.65, 37.01], [-1.56, 5.34, 35.46], [-0.66, 2.65, 33.29], [-1.56, 5.34, 31.73], [-2.45, 3.55, 30.48], [0.24, 4.45, 30.47], [-0.65, 2.64, 29.23], [-1.6, 5.35, 27.61], [-2.46, 8.05, 48.92], [-6.95, 3.55, 47.28], [-4.25, 8.94, 46.03], [-5.15, 2.65, 46.03], [-2.46, 8.04, 44.78], [-6.95, 3.55, 43.23], [-2.46, 8.04, 41.06], [-6.95, 3.55, 39.5], [-4.25, 8.94, 38.26], [-5.15, 2.65, 38.26], [-2.46, 8.04, 37.01], [-6.95, 3.55, 35.46], [-2.46, 8.04, 33.29], [-6.95, 3.55, 31.73], [-4.26, 8.94, 30.47], [-5.16, 2.65, 30.48], [-2.46, 8.04, 29.24], [-6.91, 3.54, 27.62], [-4.25, 4.45, 48.92], [-5.15, 7.15, 47.28], [-6.05, 5.35, 46.03], [-3.35, 6.25, 46.03], [-4.25, 4.45, 44.78], [-5.15, 7.14, 43.23], [-4.25, 4.45, 41.06], [-5.15, 7.14, 39.5], [-6.05, 5.34, 38.26], [-3.36, 6.24, 38.26], [-4.25, 4.45, 37.01], [-5.15, 7.14, 35.46], [-4.25, 4.45, 33.29], [-5.15, 7.14, 31.73], [-6.05, 5.35, 30.48], [-3.36, 6.25, 30.47], [-4.25, 4.45, 29.24], [-5.19, 7.16, 27.54]], "largest_force_eV_per_A": 0.06}, "notes_on_the_results": {"warnings": ["In the slab of LaOBr, the elements' potentials have shifted from the bulk's by amounts that differ by 0.25 eV, and their mean places its edges."]}, "run_times": ["structure search with the learned potential PET-MAD and D3 (177 atoms): 296 s on 16 vCPUs (AMD EPYC).", "r²SCAN+rVV10 potentials and edges of a bulk crystal in our DFT code, 2 runs (6 atoms): 4 to 14 s each on 16 vCPUs (AMD EPYC, Intel Xeon).", "HSE06 band edges of a bulk crystal in our DFT code, 2 runs (6 atoms): 6 s each on 16 vCPUs (AMD EPYC).", "r²SCAN+rVV10 relaxation of a slab in our DFT code, 3 runs (72 to 177 atoms): 51 to 516 s each on 16 vCPUs (AMD EPYC, Intel Xeon).", "r²SCAN+rVV10 single point of a slab in our DFT code, 3 runs (72 to 177 atoms): 127 to 410 s each on 16 vCPUs (Intel Xeon)."]}